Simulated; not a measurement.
{"property": "segregation of a dopant, solute or vacancy to a planar fault", "host": "Al3Sc", "host_structure": "L1₂", "fault": "coherent twin boundary on (1 1 1)", "guest": "Ta on a site of Al", "series": ["Guests on sites of Al at the coherent twin boundary on (1 1 1) in L1₂ Al3Sc"], "definition": "A segregation energy is that of the cell with the guest at a site, less that with it at the reference, 7.1 Å from the fault's middle. A negative one means that the fault binds the guest. The crystal is mirrored across the boundary.", "method": "r²SCAN in VASP 6.6.1, with plane waves and PAW, in a fixed periodic cell of 168 sites, in which the faults lie 16 Å apart and the guest 10.0 Å from its images. The learned potential PET-MAD, which knows no charge, relaxed 12 starts, with the guest or its neighbours pushed off each site. r²SCAN relaxed every atom, from each ideal site, with no shake to break a start's symmetry. It took the PAW files Sc_sv, Al and Ta_sv_GW, and our own optimiser moved the atoms. Any Bader charges are critic2's, on VASP's grid, and any moments are within the PAW spheres. The plane waves had a cutoff of 360 eV, with Gaussian smearing of 0.2 eV, and energies are taken to zero width. It was relaxed on 3×3×1 k-points, and its energy is on 7×7×2. Each final structure was run with and without spin, on the coarser mesh, and the lower state kept. PBEsol and RPBE repeated the main sites as single points on r²SCAN's structures, at 360 and 360 eV. The structures were scaled by 0.997 for PBEsol and 1.012 for RPBE, which brings the pure host to that functional's own volume. There is no spin–orbit coupling, and no vibration or temperature. Neighbours are listed out to 3.52 Å, or to 1.22 times the nearest one's distance if that is more. The clean fault's and the perfect crystal's values are from smaller cells, with their own meshes and cutoffs.", "known_errors": "These segregation energies haven't been checked against measurements. Wider or longer cells, or denser k-meshes, moved the energies of ten substitutional solutes in nonmagnetic elemental metals by 0.005 eV (5%) on average, and at most by 0.02. Larger cells weren't tried in compounds. A search with three times the starts and no symmetry changed one of 13 cases drawn at random, none of them an interstitial, by over 0.01 eV. That was Ni in TiN, by 0.06, which can leave its site in several directions. A metal's expansion is an estimate, corrected by the finer mesh's stress and a guessed stiffness, and can differ by 0.05 Å from its relaxed structure's. Any checks and tests that are quoted were made in another program, our DFT code, on like cells. On six nonmagnetic solutes in metals, the two programs' segregation energies differed on average by 0.005 eV (6%) in r²SCAN, and 0.006 (9%) in PBEsol and RPBE.", "segregation_energy_on_the_site_nearest_the_fault's_middle_eV": {"r2SCAN": -0.009, "PBEsol": -0.024, "RPBE": -0.019}, "agreement": "A method is within 0.01 of zero, so the sign is unsure. They span 0.015, or 87% of their mean size.", "lowest_site_near_the_fault": {"height_ang": -2.34, "segregation_energy_eV": {"r2SCAN": -0.082, "PBEsol": -0.072, "RPBE": -0.059}}, "sites": [{"height_ang": 0.0, "segregation_energy_eV": {"r2SCAN": -0.009, "PBEsol": -0.024, "RPBE": -0.019}, "r2SCAN": {"without_the_guest": {"neighbours_ang": "2 Al at 2.743, 4 Al at 2.854, 2 Sc at 2.891, 2 Sc at 2.913, 2 Al at 3.035"}, "neighbours_ang": "2 Al at 2.790, 2 Al at 2.796, 4 Al at 2.844, 2 Sc at 2.918, 2 Sc at 2.959", "move_off_the_site_ang": 0.2, "bader_charge_e": -0.8, "segregation_on_the_coarser_mesh_eV": -0.022}}, {"height_ang": -2.34, "segregation_energy_eV": {"r2SCAN": -0.082, "PBEsol": -0.072, "RPBE": -0.059}, "r2SCAN": {"without_the_guest": {"neighbours_ang": "2 Al at 2.854, 2 Sc at 2.877, 2 Al at 2.884, 4 Al at 2.889, 2 Sc at 2.889"}, "neighbours_ang": "2 Al at 2.798, 2 Al at 2.817, 2 Al at 2.829, 2 Al at 2.842, 1 Sc at 2.921, 1 Sc at 2.944, 2 Sc at 2.951", "move_off_the_site_ang": 0.03, "bader_charge_e": -0.7, "segregation_on_the_coarser_mesh_eV": -0.103}}, {"height_ang": -4.7, "segregation_energy_eV": {"r2SCAN": 0.019}, "r2SCAN": {"without_the_guest": {"neighbours_ang": "2 Al at 2.884, 6 Al at 2.890, 3 Sc at 2.890, 1 Sc at 2.898"}, "neighbours_ang": "2 Al at 2.816, 6 Al at 2.823, 1 Sc at 2.948, 3 Sc at 2.954", "move_off_the_site_ang": 0.0, "bader_charge_e": -0.8, "segregation_on_the_coarser_mesh_eV": 0.0}}, {"height_ang": -7.06, "role": "the reference", "stands_at_eV": 0.0, "r2SCAN": {"without_the_guest": {"neighbours_ang": "3 Sc at 2.888, 8 Al at 2.889, 1 Sc at 2.896"}, "neighbours_ang": "4 Al at 2.818, 4 Al at 2.826, 1 Sc at 2.944, 3 Sc at 2.952", "move_off_the_site_ang": 0.01, "bader_charge_e": -0.7}}], "change_in_the_fault's_energy_for_each_percent_of_those_sites_mJ_per_m2": {"about": "It's an estimate for dilute guests spread at random, with no segregation. One part sums the energies on the 3 atomic planes of Al nearest the fault, and is uncertain by about 0.9, from the reference alone. The other is from the fault's own stress, as each per cent changes the lattice by +0.094%, taken as alike along all axes.", "r2SCAN": -4.6, "its_parts": {"from_the_sites": -2.9, "from_the_lattice": -1.8}}, "relaxation_volume_at_the_reference_from_the_cell's_pressure_r2SCAN_ang3": 6.4, "clean_fault_r2SCAN": {"energy_mJ_per_m2": 70.6, "expansion_along_the_normal_ang": -0.05, "volume_for_each_site_ang3": 17.01}, "perfect_crystal_r2SCAN": {"space_group": "Pm-3m (221)", "unstrained_cell_to_which_the_indices_refer": {"a_ang": 4.086, "b_ang": 4.086, "c_ang": 4.086, "alpha": 90.0, "beta": 90.0, "gamma": 90.0}, "bulk_modulus_at_fixed_shape_and_sites_GPa": 94}, "structures_r2SCAN": {"about": "The atoms are those nearest the guest, in Å from it, with z along the fault's normal.", "cell_ang": [[8.668, -5.004, 0.0], [0.0, 10.009, 0.0], [0.0, 0.0, 32.944]], "at_a_height_of_0.0_ang": ["Ta 0.000 0.000 0.000", "Al -1.476 2.367 0.000", "Al -2.788 0.094 0.000", "Al 1.341 -2.453 0.000", "Al 2.795 0.065 0.000", "Al -1.506 -0.751 -2.294", "Al -1.506 -0.751 2.294", "Al -0.103 1.679 -2.294", "Al -0.103 1.679 2.294", "Sc 1.392 -0.804 -2.435", "Sc 1.392 -0.804 2.435", "Sc -1.579 -2.503 0.000", "Sc 1.378 2.619 0.000", "Al -0.098 -3.279 -2.356", "Al -0.098 -3.279 2.356", "Al 2.791 1.724 -2.356", "Al 2.791 1.724 2.356", "Al -2.971 1.715 -2.346", "Al -2.971 1.715 2.346", "Al -0.012 -4.895 0.000", "Al 4.233 2.458 0.000", "Al 2.806 -3.291 -2.346", "Al 4.253 -0.785 -2.346", "Al 4.253 -0.785 2.346", "Al 2.806 -3.291 2.346", "Sc 4.271 -2.466 0.000", "Al -0.118 -1.614 -4.719", "Al -0.118 -1.614 4.719", "Al 1.338 0.909 -4.719", "Al 1.338 0.909 4.719"], "at_the_reference": ["Ta 0.000 0.000 0.000", "Al -1.416 -2.434 0.022", "Al -2.816 -0.009 0.022", "Al 2.820 0.010 -0.020", "Al 1.419 2.437 -0.020", "Al -0.032 -1.634 2.305", "Al -1.431 0.789 2.305", "Al 1.432 -0.793 -2.305", "Al 0.029 1.637 -2.305", "Sc -1.467 -0.847 -2.408", "Sc 1.477 -2.555 -0.002", "Sc -1.474 2.557 -0.002", "Sc 1.470 0.849 2.416", "Al 2.873 -1.672 2.364", "Al -0.011 3.324 2.364", "Al 0.009 -3.325 -2.364", "Al -2.875 1.671 -2.364", "Al 2.891 1.669 -2.361", "Al -2.892 -1.670 2.362", "Al 1.419 -0.850 4.719", "Al -0.027 1.654 4.719", "Al 4.333 0.830 2.356", "Al 2.885 3.337 2.356", "Al -4.332 -0.829 -2.357", "Al -2.884 -3.337 -2.357", "Sc -4.332 -2.501 -0.003", "Al 1.423 -4.165 2.376", "Al -2.896 3.315 2.376", "Al -4.333 2.500 0.000", "Al -0.001 -5.003 0.000"]}, "run_times": ["r²SCAN relaxation of the perfect crystal, in VASP (4 atoms): 449 s on 16 vCPUs (AMD EPYC).", "a search of a boundary's structures on the learned potential PET-MAD (56 atoms): 53 s on 16 vCPUs (AMD EPYC).", "r²SCAN relaxation of a fault, with single points of it and of the perfect crystal, in VASP (56 atoms): 11,438 s on 32 vCPUs (AMD EPYC).", "a search of a guest's sites and forms on the learned potential PET-MAD (168 atoms): 68 s on 16 vCPUs (AMD EPYC).", "r²SCAN runs of the wide cell without a guest, in VASP, 2 runs (168 atoms): 2,977 to 6,261 s each on 32 vCPUs (AMD EPYC).", "r²SCAN relaxation and single point of a guest at one site, in VASP, 4 runs (168 atoms): 10,905 to 31,566 s each on 32 vCPUs (AMD EPYC, Intel Xeon).", "PBEsol search for the perfect crystal's volume, in VASP (4 atoms): 79 s on 16 vCPUs (AMD EPYC).", "PBEsol single points on r²SCAN's structures, in VASP, 3 runs (168 atoms): 3,945 to 8,930 s each on 32 vCPUs (AMD EPYC, Intel Xeon).", "RPBE search for the perfect crystal's volume, in VASP (4 atoms): 104 s on 16 vCPUs (AMD EPYC).", "RPBE single points on r²SCAN's structures, in VASP, 3 runs (168 atoms): 4,909 to 6,981 s each on 32 vCPUs (AMD EPYC, Intel Xeon)."]}